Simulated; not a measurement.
{"formula": "Sr5In5Si", "space_group": "P-6m2", "property": "orbital make-up of the electronic states", "method": {"name": "r²SCAN, with Löwdin's projections of the states", "program": "our DFT code", "known_error": "In our tests on 61 crystals, our DFT code and VASP agreed within 0.05 eV on a centre and 1 point on a share nine times in ten, but another choice of orbitals often changes a share by 10 to 60% of itself, and typically moves a centre by 0.1 eV, or by 0.3 for an early metal's d and 0.7 for a metal's p."}, "notes": ["Our DFT code projects the states on free atoms' orbitals, made orthogonal by Löwdin's method, and our own script averages over energy, so counts and shares are approximate.", "A shell's centre is the mean energy of the middle 80% of its filled states, over all its element's atoms, and its marks are the means around their 10% and 90% points. Its count includes its share of the bonds, so a formally empty shell has one too.", "Energies are from the Fermi level, and states are counted down to −17 eV. A shell may have gaps between its marks, so its centre is a mean and needn't be a level. Weight in a distant band can pull a mark far out, and the centre too.", "Densities of states are of both spins, and are converged to about 5%, except beside narrow peaks and in dips. Those at the Fermi level are averaged over about 0.1 eV, so beside a steep edge they take in its tail.", "The rest of the states lies in shells that aren't named, such as most elements' outer s, or in no orbital, as between the atoms. Most metals' empty p shells aren't projected on, so their neighbours' counts and shares take in part of that weight.", "The empty d shell of Sr is projected on for the shares, and not for the counts.", "The d shell of Sr is wide enough to take in part of the neighbours' states, so its weight at the Fermi level can be too high.", "These states are calculated without spin–orbit coupling, which would split In 5p."], "values": {"filled_shells": {"In 5s": {"electrons_per_atom": 1.2, "centre_eV": -5.42, "lower_mark_eV": -8.5, "upper_mark_eV": -2.2}, "In 5p": {"electrons_per_atom": 2.6, "centre_eV": -2.32, "lower_mark_eV": -6.6, "upper_mark_eV": -0.5}, "Si 3p": {"electrons_per_atom": 4.0, "centre_eV": -1.07, "lower_mark_eV": -1.9, "upper_mark_eV": -0.4}}, "states_at_the_fermi_level_per_eV_per_atom": 0.43, "mean_states_per_eV_per_atom_in_ranges_from_the_fermi_level": {"−1.5 to 0 eV": 0.66, "−0.3 to 0 eV": 0.47, "0 to 0.3 eV": 0.29, "0 to 1.5 eV": 0.48}, "shares_at_the_fermi_level_percent": {"In 5p": 39, "Sr 4d": 37, "Si 3p": 14, "In 5s": 3, "the rest": 7}, "states_at_the_fermi_level_per_eV_per_atom_of_its_element": {"Sr 4d": 0.35, "In 5s": 0.027, "In 5p": 0.37, "Si 3p": 0.66}}, "structure": {"cell": {"a": 6.016, "c": 11.193}, "sites": [["Sr", "1a", 0, 0, 0], ["Sr", "2h", "1/3", "2/3", 0.312], ["Sr", "2i", "2/3", "1/3", 0.1853], ["In", "2g", 0, 0, 0.287], ["In", "3k", 0.8279, 0.1721, 0.5], ["Si", "1c", "1/3", "2/3", 0]], "relaxed_in": "r²SCAN", "starting_structure": "a guess, made by putting other elements into a known structure and scaling its cell"}, "ground_state": {"method": "r²SCAN", "program": "our DFT code", "energy_above_hull_meV_per_atom": 145, "magnetic_order": "none"}, "notes_on_the_results": {"notes": ["Within 1.5 eV of the Fermi level the density of states, per eV and atom and averaged over about 0.1 eV, is highest (0.89) at −1.35 eV. It stays above half of that from −1.53 to −0.38 eV, which reaches beyond those 1.5 eV. Within 1.5 eV of the Fermi level it is lowest (0.13) at +0.35 eV."]}, "run_times": {"this_property": ["Our DFT code, r²SCAN single point with density of states, 2 runs (11 atoms, 196 k-points, 1,014-point k-mesh for the density of states): 37 to 38 s each on 16 vCPUs (AMD EPYC).", "Of these, the runs added for the analysis of the shells (methods run: r²SCAN) used 10 vCPU-minutes.", "Of these, the runs added for the analysis of the Fermi level (methods run: r²SCAN) used 9.9 vCPU-minutes.", "A calculation may also rest on runs that weren't added for it."]}}